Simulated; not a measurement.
{"material": "Fm-3m PbS(100) on C2/m Lu₂Si₂O₇(110)", "family": "junctions of semiconductors and insulators", "design": {"substrate": "Lu2Si2O7", "film": "PbS", "fit": 1}, "method": "One abrupt interface between two stoichiometric slabs in vacuum, at 0 K, with the film strained to the substrate. Indices are on the axes of each space group's standard setting. Each crystal was relaxed beforehand in r²SCAN+rVV10 in VASP. The learned potential PET-MAD ranked its faces and endings, and with D3 chose the arrangement, and but for magnetic metals and some other magnets set the film's thinning and inner displacements and each slab's far face, which DFT holds as they are. r²SCAN+rVV10 in our DFT code (PAW, 480 eV, dipole correction) relaxed up to 6 Å on each side of the interface, and the same atoms of each slab alone, for up to three pairs of endings. The values are those of the pair with the highest work of separation less the cost of its two cuts, which is the potential's less what the bare slabs gain in DFT. Band edges are those of the unstrained bulk crystals in HSE06, plus any spin–orbit shift, lined up by the atoms' potentials in each slab's middle, and followed to the interface along any field there. The spin–orbit shifts of PbS are HSE06's own, on that build. They're how far the whole zone's edges move, against the mean potential, when the coupling is turned on. The spin–orbit shifts of Lu₂Si₂O₇ are from r²SCAN in VASP.", "check_against_measurements": {"summary": "The valence offsets were compared with published measurements on 103 pairs, whatever face was measured, and the conduction offsets on 40, many of them derived from measured gaps. They were 0.91 and 0.93 eV off (root mean square). Half of the valence offsets were within 0.38 eV, but 19 missed by over 1 eV, and the worst by 3.9 eV. Sorted afterwards, those with a face that is said to be made neutral by a partly filled plane, or with a warning of a field, did no better than predicting no change, and those with a gap of over 6 eV were about 1.2 eV off. The work and the dipole are unchecked. About a fifth of the library was added after this comparison: most of its magnets, ordered alloys and semimetals, every crystal of over 24 atoms, and those with Pr, Nd or a noble gas.", "properties": {"valence offset": {"bar": "missed, with a mean error in a change of 0.92 eV, against a bar of 0.35 and 1.76 for predicting no change", "least_change_taken_as_resolved": "0.95 eV"}, "conduction offset": {"bar": "missed, with a mean error in a change of 0.70 eV, against a bar of 0.35 and 1.42 for predicting no change", "least_change_taken_as_resolved": "0.95 eV"}}}, "known_limit": "Where our DFT code holds a lanthanide's 4f shell in the core, it uses pslibrary's PAW files with an added f projector. That projector was set by agreement with VASP, so a repeat in VASP isn't wholly independent. Our DFT code often warns that a k-mesh, which is shifted off Γ, lacks the crystal's symmetry. For 107 bulk crystals with that warning, the HSE06 gaps were within 0.1 eV of VASP's. Its effect on the slabs is untested.", "warnings": ["The 4f electrons of Lu are held in the core, as for a trivalent atom, by pslibrary's PAW files with an added f projector that was set by agreement with VASP.", "Nothing tests how far the two crystals would react in time, or whether this interface could be grown. Other faces, endings or oxygen contents can give very different values."], "caution": "Some of these results are doubtful; see the notes after them.", "substrate": {"formula": "Lu2Si2O7", "space_group": "C2/m", "lattice_lengths_A": null, "face": "(110)", "cells_in_the_ending": 1, "outer_planes_before_relaxing": "O₂, Lu at 0.4 Å, Si at 0.9 Å, O at 1.6 Å", "on_the_relaxed_bare_face": "each element's outermost atom lies at a depth of 0.0 Å for O, 0.6 Å for Lu and 0.9 Å for Si", "hse06_gap_eV": 6.72, "r2scan_rvv10_gap_without_spin_orbit_coupling_eV": 5.47, "spin_orbit_coupling_included": true, "bare_ionisation_energy_eV": 8.27, "bare_electron_affinity_eV": 1.55}, "film": {"formula": "PbS", "space_group": "Fm-3m", "lattice_lengths_A": [5.944, 5.944, 5.944], "face": "(100)", "cells_in_the_ending": 1, "outer_planes_before_relaxing": "PbS, PbS at 3.0 Å", "on_the_relaxed_bare_face": "each element's outermost atom lies at a depth of 0.0 Å for Pb and 0.1 Å for S", "note": "The lattice lengths are the unstrained crystal's, and the bare levels the strained film's.", "hse06_gap_eV": 0.3, "r2scan_rvv10_gap_without_spin_orbit_coupling_eV": 0.59, "spin_orbit_coupling_included": true, "bare_ionisation_energy_eV": 4.31, "bare_electron_affinity_eV": 4.01}, "fit": null, "values": {"valence_offset_eV": 3.16, "conduction_offset_eV": -3.26, "work_of_separation_J_per_m2": 0.58, "shortest_distance_across_A": 2.41, "interface_dipole_eV": -0.8, "alignment": "straddling (type I), with the lower conduction edge in PbS and the higher valence edge in PbS"}, "standard_errors": {}, "definitions": {"valence_offset_eV": "The film's valence edge less the substrate's.", "conduction_offset_eV": "The film's conduction edge less the substrate's.", "work_of_separation_J_per_m2": "The energy to part the interface into two relaxed slabs, with the film still strained.", "shortest_distance_across_A": "The shortest distance between an atom of the substrate and one of the film.", "interface_dipole_eV": "How far joining raises the film's levels against the substrate's, from where a common vacuum level puts them."}, "search": ["the learned potential PET-MAD, with D3's dispersion, relaxed 32 placings, and has a work of separation of 0.53 J/m² for this one", "Lu₂Si₂O₇ ends, before relaxing and in one cell of its face, in O₂, Lu at 0.4 Å, Si at 0.9 Å, O at 1.6 Å", "PbS ends, before relaxing and in one cell of its face, in PbS, PbS at 3.0 Å"], "other_endings": [], "bonding": "shortest distance across 2.41 Å (Pb–O, the film's atom first); contacts within 1.17 times their covalent radii and 0.7 Å of both atoms' shortest: Pb–O 2.9 per nm² at 2.41–2.46 Å, S–Lu 4.9 per nm² at 2.78–3.00 Å, Pb–Lu 1.0 per nm² at 3.41 Å", "structure": {"cell_A": [[-9.399, 0.0, 0.0], [-3.291, -10.919, 0.0], [0.0, 0.0, 57.6]], "symbols": "O O Lu Si O O O Si Lu O O O O Lu Si O O O Si Lu O O O O Lu Si O O O Si Lu O O O O Lu Si O O O Si Lu O O O O Lu Si O O O Si Lu O O O O Lu Si O O O Si Lu O O O O Lu Si O O O Si Lu O O O O Lu Si O O O Si Lu O O O O Lu Si O O O Si Lu O O O O Lu Si O O O Si Lu O O O O Lu Si O O O Si Lu O O O O Lu Si O O O Si Lu O O O O Lu Si O O O Si Lu O O O O Lu Si O O O Si Lu O O O O Lu Si O O O Si Lu O O O O Lu Si O O O Si Lu O O Pb S Pb S Pb S Pb S Pb S Pb S Pb S Pb S Pb S Pb S Pb S Pb S Pb S Pb S Pb S Pb S Pb S Pb S Pb S Pb S Pb S Pb S Pb S Pb S Pb S Pb S Pb S Pb S Pb S Pb S Pb S Pb S Pb S Pb S Pb S Pb S Pb S Pb S Pb S Pb S Pb S Pb S Pb S Pb S Pb S Pb S Pb S Pb S", "substrate_atoms": 176, "positions_from_the_learned_potential_A": [[-5.94, -5.09, 7.42], [-9.09, -2.78, 7.17], [-7.59, -1.46, 7.82], [-5.23, -3.81, 8.08], [-6.35, -2.83, 8.84], [-4.27, -4.34, 9.33], [-8.28, -1.11, 9.77], [-8.45, -5.38, 10.46], [-6.84, -2.47, 10.93], [-5.7, -0.59, 11.26], [-7.55, -4.46, 11.46], [-5.41, -3.2, 12.54], [-7.98, -1.54, 12.56], [-6.11, -5.2, 12.98], [-4.49, -2.19, 13.43], [-5.41, -1.05, 14.15], [-8.46, -3.06, 14.59], [-6.8, -5.06, 15.03], [-7.73, -3.93, 15.75], [-6.11, -0.91, 16.2], [-4.24, -4.58, 16.62], [-6.8, -2.92, 16.64], [-4.71, -1.67, 17.78], [-7.27, -0.01, 17.8], [-5.4, -3.68, 18.22], [-8.48, -0.66, 18.67], [-8.7, -4.98, 19.39], [-7.75, -1.53, 19.83], [-6.1, -3.53, 20.27], [-7.03, -2.4, 20.99], [-4.7, -4.84, 21.44], [-8.23, -3.05, 21.86], [-6.1, -1.39, 21.88], [-8.7, -0.1, 22.96], [-5.79, -4.05, 23.23], [-4.67, -2.16, 23.5], [-7.08, -4.75, 23.93], [-7.94, -3.6, 24.7], [-7.19, -0.32, 24.95], [-5.16, -1.79, 25.65], [-6.3, -0.75, 26.25], [-8.69, -3.23, 26.66], [-7.3, -1.64, 27.19], [-5.42, -4.79, 26.82], [-10.64, -5.09, 7.42], [-4.39, -2.78, 7.17], [-2.89, -1.46, 7.82], [-9.93, -3.81, 8.08], [-1.65, -2.83, 8.84], [-8.97, -4.34, 9.33], [-3.58, -1.11, 9.77], [-3.75, -5.38, 10.46], [-2.14, -2.47, 10.93], [-1.0, -0.59, 11.26], [-2.85, -4.46, 11.46], [-10.11, -3.2, 12.54], [-3.28, -1.54, 12.56], [-10.81, -5.2, 12.98], [-9.19, -2.19, 13.43], [-0.71, -1.05, 14.15], [-3.76, -3.06, 14.59], [-2.1, -5.06, 15.03], [-3.03, -3.93, 15.75], [-1.41, -0.91, 16.2], [-8.94, -4.58, 16.62], [-2.1, -2.92, 16.64], [-9.41, -1.67, 17.78], [-2.57, -0.01, 17.8], [-10.1, -3.68, 18.22], [-3.78, -0.66, 18.67], [-4.0, -4.98, 19.39], [-3.05, -1.53, 19.83], [-1.4, -3.53, 20.27], [-2.33, -2.4, 20.99], [-9.4, -4.84, 21.44], [-3.53, -3.05, 21.86], [-1.4, -1.39, 21.88], [-3.98, -0.15, 23.01], [-10.52, -3.91, 23.12], [-9.33, -2.11, 23.48], [-2.3, -4.72, 23.87], [-3.2, -3.67, 24.75], [-2.46, -0.2, 25.11], [-9.93, -1.89, 25.59], [-1.55, -0.81, 26.32], [-3.97, -3.24, 26.68], [-2.53, -1.71, 27.27], [-9.78, -5.0, 26.9], [-5.23, -10.55, 7.42], [-8.38, -8.24, 7.17], [-6.89, -6.92, 7.82], [-4.53, -9.27, 8.08], [-5.64, -8.29, 8.84], [-3.57, -9.8, 9.33], [-7.58, -6.57, 9.77], [-7.75, -10.83, 10.46], [-6.13, -7.93, 10.93], [-5.0, -6.05, 11.26], [-6.84, -9.92, 11.46], [-4.71, -8.66, 12.54], [-7.27, -7.0, 12.56], [-5.4, -10.66, 12.98], [-3.78, -7.65, 13.43], [-4.71, -6.51, 14.15], [-7.75, -8.52, 14.59], [-6.1, -10.52, 15.03], [-7.03, -9.39, 15.75], [-5.4, -6.37, 16.2], [-3.53, -10.04, 16.62], [-6.1, -8.38, 16.64], [-4.0, -7.13, 17.78], [-6.57, -5.47, 17.8], [-4.7, -9.14, 18.22], [-7.78, -6.12, 18.67], [-8.0, -10.44, 19.39], [-7.05, -6.99, 19.83], [-5.39, -8.99, 20.27], [-6.32, -7.86, 20.99], [-4.0, -10.3, 21.44], [-7.53, -8.51, 21.86], [-5.39, -6.85, 21.88], [-7.97, -5.6, 22.88], [-5.11, -9.43, 23.16], [-3.93, -7.56, 23.42], [-6.34, -10.12, 23.96], [-7.21, -8.97, 24.71], [-6.65, -6.01, 24.91], [-4.18, -6.8, 25.4], [-5.53, -6.21, 26.09], [-7.72, -8.66, 26.77], [-5.82, -7.52, 27.06], [-3.99, -10.57, 27.04], [-9.93, -10.55, 7.42], [-3.68, -8.24, 7.17], [-2.19, -6.92, 7.82], [-9.23, -9.27, 8.08], [-10.34, -8.29, 8.84], [-8.27, -9.8, 9.33], [-2.88, -6.57, 9.77], [-12.45, -10.83, 10.46], [-10.83, -7.93, 10.93], [-9.7, -6.05, 11.26], [-11.54, -9.92, 11.46], [-9.41, -8.66, 12.54], [-2.57, -7.0, 12.56], [-10.1, -10.66, 12.98], [-8.48, -7.65, 13.43], [-9.41, -6.51, 14.15], [-3.05, -8.52, 14.59], [-10.8, -10.52, 15.03], [-11.72, -9.39, 15.75], [-10.1, -6.37, 16.2], [-8.23, -10.04, 16.62], [-10.8, -8.38, 16.64], [-8.7, -7.13, 17.78], [-1.87, -5.47, 17.8], [-9.4, -9.14, 18.22], [-3.08, -6.12, 18.67], [-3.3, -10.44, 19.39], [-2.35, -6.99, 19.83], [-10.09, -8.99, 20.27], [-11.02, -7.86, 20.99], [-8.69, -10.3, 21.44], [-2.83, -8.51, 21.86], [-10.09, -6.85, 21.88], [-3.21, -5.58, 22.84], [-9.84, -9.4, 23.18], [-8.64, -7.58, 23.54], [-11.09, -10.09, 23.96], [-12.0, -8.98, 24.75], [-10.93, -5.91, 24.7], [-9.05, -7.34, 25.72], [-10.26, -6.32, 26.13], [-3.47, -8.47, 26.71], [-11.28, -7.11, 27.09], [-8.96, -10.37, 26.96], [-7.81, -6.68, 50.43], [-6.98, -3.94, 50.36], [-6.99, -3.94, 47.57], [-7.81, -6.67, 47.63], [-7.82, -6.67, 44.47], [-6.99, -3.94, 44.47], [-6.99, -3.94, 41.48], [-7.82, -6.67, 41.48], [-7.82, -6.67, 38.48], [-6.99, -3.94, 38.48], [-6.99, -3.94, 35.49], [-7.82, -6.67, 35.49], [-8.0, -6.65, 32.4], [-6.9, -4.03, 32.38], [-6.6, -3.95, 29.58], [-8.25, -6.81, 29.38], [-11.49, -8.5, 50.43], [-10.67, -5.76, 50.36], [-10.67, -5.76, 47.57], [-11.49, -8.49, 47.63], [-11.5, -8.49, 44.47], [-10.67, -5.76, 44.47], [-10.67, -5.76, 41.48], [-11.5, -8.49, 41.48], [-11.5, -8.49, 38.48], [-10.67, -5.76, 38.48], [-10.67, -5.76, 35.49], [-11.5, -8.49, 35.49], [-11.72, -8.49, 32.39], [-10.7, -5.77, 32.49], [-10.86, -5.91, 29.25], [-2.88, -8.41, 29.53], [-5.78, -10.32, 50.43], [-4.95, -7.58, 50.36], [-4.95, -7.58, 47.57], [-5.77, -10.31, 47.63], [-5.78, -10.31, 44.47], [-4.96, -7.58, 44.47], [-4.96, -7.58, 41.48], [-5.78, -10.31, 41.48], [-5.78, -10.31, 38.48], [-4.96, -7.58, 38.48], [-4.96, -7.58, 35.49], [-5.78, -10.31, 35.49], [-5.77, -10.28, 32.56], [-5.02, -7.58, 32.6], [-5.38, -7.3, 29.66], [-6.41, -9.73, 29.19], [-6.17, -1.22, 50.43], [-8.63, -9.4, 50.36], [-8.63, -9.4, 47.57], [-6.17, -1.21, 47.63], [-6.17, -1.21, 44.47], [-8.64, -9.4, 44.47], [-8.64, -9.4, 41.48], [-6.17, -1.21, 41.48], [-6.17, -1.21, 38.48], [-8.64, -9.4, 38.48], [-8.64, -9.4, 35.49], [-6.17, -1.21, 35.49], [-6.15, -1.26, 32.55], [-8.58, -9.44, 32.59], [-8.97, -9.43, 29.85], [-5.71, -1.41, 29.82], [-9.85, -3.04, 50.43], [-9.02, -0.3, 50.36], [-9.03, -0.3, 47.57], [-9.85, -3.03, 47.63], [-9.85, -3.03, 44.47], [-9.03, -0.3, 44.47], [-9.03, -0.3, 41.48], [-9.85, -3.03, 41.48], [-9.85, -3.03, 38.48], [-9.03, -0.3, 38.48], [-9.03, -0.3, 35.49], [-9.85, -3.03, 35.49], [-9.75, -3.03, 32.47], [-8.98, -0.33, 32.47], [-8.35, -0.49, 29.08], [-9.42, -2.94, 29.38], [-4.13, -4.86, 50.43], [-3.3, -2.12, 50.36], [-3.31, -2.12, 47.57], [-4.13, -4.85, 47.63], [-4.13, -4.85, 44.47], [-3.31, -2.12, 44.47], [-3.31, -2.12, 41.48], [-4.13, -4.85, 41.48], [-4.13, -4.85, 38.48], [-3.31, -2.12, 38.48], [-3.31, -2.12, 35.49], [-4.13, -4.85, 35.49], [-4.02, -4.79, 32.47], [-3.21, -2.16, 32.69], [-2.72, -1.69, 29.69], [-3.76, -4.18, 29.32]], "relaxed_positions_A": [[-5.94, -5.09, 7.42], [-9.09, -2.78, 7.17], [-7.59, -1.46, 7.82], [-5.23, -3.81, 8.08], [-6.35, -2.83, 8.84], [-4.27, -4.34, 9.33], [-8.28, -1.11, 9.77], [-8.45, -5.38, 10.46], [-6.84, -2.47, 10.93], [-5.7, -0.59, 11.26], [-7.55, -4.46, 11.46], [-5.41, -3.2, 12.54], [-7.98, -1.54, 12.56], [-6.11, -5.2, 12.98], [-4.49, -2.19, 13.43], [-5.41, -1.05, 14.15], [-8.46, -3.06, 14.59], [-6.8, -5.06, 15.03], [-7.73, -3.93, 15.75], [-6.11, -0.91, 16.2], [-4.24, -4.58, 16.62], [-6.8, -2.92, 16.64], [-4.71, -1.67, 17.78], [-7.27, -0.01, 17.8], [-5.4, -3.68, 18.22], [-8.48, -0.66, 18.67], [-8.7, -4.98, 19.39], [-7.75, -1.53, 19.83], [-6.1, -3.53, 20.27], [-7.03, -2.4, 20.99], [-4.7, -4.84, 21.44], [-8.23, -3.05, 21.86], [-6.1, -1.39, 21.88], [-8.71, -0.1, 22.95], [-5.79, -4.04, 23.2], [-4.68, -2.15, 23.47], [-7.09, -4.73, 23.9], [-7.95, -3.57, 24.66], [-7.16, -0.3, 24.91], [-5.14, -1.8, 25.61], [-6.28, -0.75, 26.21], [-8.69, -3.21, 26.61], [-7.29, -1.65, 27.12], [-5.38, -4.79, 26.78], [-10.64, -5.09, 7.42], [-4.39, -2.78, 7.17], [-2.89, -1.46, 7.82], [-9.93, -3.81, 8.08], [-1.65, -2.83, 8.84], [-8.97, -4.34, 9.33], [-3.58, -1.11, 9.77], [-3.75, -5.38, 10.46], [-2.14, -2.47, 10.93], [-1.0, -0.59, 11.26], [-2.85, -4.46, 11.46], [-10.11, -3.2, 12.54], [-3.28, -1.54, 12.56], [-10.81, -5.2, 12.98], [-9.19, -2.19, 13.43], [-0.71, -1.05, 14.15], [-3.76, -3.06, 14.59], [-2.1, -5.06, 15.03], [-3.03, -3.93, 15.75], [-1.41, -0.91, 16.2], [-8.94, -4.58, 16.62], [-2.1, -2.92, 16.64], [-9.41, -1.67, 17.78], [-2.57, -0.01, 17.8], [-10.1, -3.68, 18.22], [-3.78, -0.66, 18.67], [-4.0, -4.98, 19.39], [-3.05, -1.53, 19.83], [-1.4, -3.53, 20.27], [-2.33, -2.4, 20.99], [-9.4, -4.84, 21.44], [-3.53, -3.05, 21.86], [-1.4, -1.39, 21.88], [-4.0, -0.15, 22.97], [-10.52, -3.91, 23.08], [-9.34, -2.12, 23.45], [-2.31, -4.72, 23.82], [-3.21, -3.67, 24.71], [-2.49, -0.26, 25.02], [-9.91, -1.88, 25.54], [-1.55, -0.8, 26.24], [-3.95, -3.23, 26.63], [-2.5, -1.73, 27.21], [-9.79, -4.97, 26.78], [-5.23, -10.55, 7.42], [-8.38, -8.24, 7.17], [-6.89, -6.92, 7.82], [-4.53, -9.27, 8.08], [-5.64, -8.29, 8.84], [-3.57, -9.8, 9.33], [-7.58, -6.57, 9.77], [-7.75, -10.83, 10.46], [-6.13, -7.93, 10.93], [-5.0, -6.05, 11.26], [-6.84, -9.92, 11.46], [-4.71, -8.66, 12.54], [-7.27, -7.0, 12.56], [-5.4, -10.66, 12.98], [-3.78, -7.65, 13.43], [-4.71, -6.51, 14.15], [-7.75, -8.52, 14.59], [-6.1, -10.52, 15.03], [-7.03, -9.39, 15.75], [-5.4, -6.37, 16.2], [-3.53, -10.04, 16.62], [-6.1, -8.38, 16.64], [-4.0, -7.13, 17.78], [-6.57, -5.47, 17.8], [-4.7, -9.14, 18.22], [-7.78, -6.12, 18.67], [-8.0, -10.44, 19.39], [-7.05, -6.99, 19.83], [-5.39, -8.99, 20.27], [-6.32, -7.86, 20.99], [-4.0, -10.3, 21.44], [-7.53, -8.51, 21.86], [-5.39, -6.85, 21.88], [-8.0, -5.6, 22.87], [-5.12, -9.43, 23.13], [-3.92, -7.57, 23.39], [-6.36, -10.12, 23.92], [-7.22, -8.97, 24.67], [-6.66, -5.99, 24.9], [-4.18, -6.8, 25.33], [-5.51, -6.21, 26.06], [-7.73, -8.63, 26.74], [-5.78, -7.53, 27.01], [-4.04, -10.52, 26.93], [-9.93, -10.55, 7.42], [-3.68, -8.24, 7.17], [-2.19, -6.92, 7.82], [-9.23, -9.27, 8.08], [-10.34, -8.29, 8.84], [-8.27, -9.8, 9.33], [-2.88, -6.57, 9.77], [-12.45, -10.83, 10.46], [-10.83, -7.93, 10.93], [-9.7, -6.05, 11.26], [-11.54, -9.92, 11.46], [-9.41, -8.66, 12.54], [-2.57, -7.0, 12.56], [-10.1, -10.66, 12.98], [-8.48, -7.65, 13.43], [-9.41, -6.51, 14.15], [-3.05, -8.52, 14.59], [-10.8, -10.52, 15.03], [-11.72, -9.39, 15.75], [-10.1, -6.37, 16.2], [-8.23, -10.04, 16.62], [-10.8, -8.38, 16.64], [-8.7, -7.13, 17.78], [-1.87, -5.47, 17.8], [-9.4, -9.14, 18.22], [-3.08, -6.12, 18.67], [-3.3, -10.44, 19.39], [-2.35, -6.99, 19.83], [-10.09, -8.99, 20.27], [-11.02, -7.86, 20.99], [-8.69, -10.3, 21.44], [-2.83, -8.51, 21.86], [-10.09, -6.85, 21.88], [-3.23, -5.58, 22.8], [-9.85, -9.39, 23.13], [-8.65, -7.59, 23.5], [-11.09, -10.08, 23.93], [-12.01, -8.97, 24.71], [-10.96, -5.94, 24.63], [-9.07, -7.36, 25.65], [-10.27, -6.33, 26.06], [-3.5, -8.46, 26.65], [-11.32, -7.08, 27.03], [-8.94, -10.36, 26.93], [-7.73, -6.74, 50.38], [-6.9, -4.01, 50.31], [-6.9, -4.01, 47.52], [-7.72, -6.74, 47.58], [-7.73, -6.74, 44.41], [-6.91, -4.01, 44.41], [-6.91, -4.01, 41.42], [-7.73, -6.74, 41.42], [-7.73, -6.74, 38.43], [-6.91, -4.01, 38.43], [-6.91, -4.01, 35.44], [-7.73, -6.74, 35.44], [-7.87, -6.71, 32.52], [-6.82, -4.07, 32.39], [-6.52, -4.03, 29.55], [-8.3, -6.95, 28.97], [-11.41, -8.56, 50.38], [-10.58, -5.83, 50.31], [-10.58, -5.83, 47.52], [-11.41, -8.56, 47.58], [-11.41, -8.56, 44.41], [-10.59, -5.83, 44.41], [-10.59, -5.83, 41.42], [-11.41, -8.56, 41.42], [-11.41, -8.56, 38.43], [-10.59, -5.83, 38.43], [-10.59, -5.83, 35.44], [-11.41, -8.56, 35.44], [-11.63, -8.54, 32.34], [-10.58, -5.84, 32.46], [-10.85, -5.98, 29.17], [-2.95, -8.43, 29.45], [-5.69, -10.38, 50.38], [-4.86, -7.65, 50.31], [-4.87, -7.65, 47.52], [-5.69, -10.38, 47.58], [-5.69, -10.38, 44.41], [-4.87, -7.65, 44.41], [-4.87, -7.65, 41.42], [-5.69, -10.38, 41.42], [-5.69, -10.38, 38.43], [-4.87, -7.65, 38.43], [-4.87, -7.65, 35.44], [-5.69, -10.38, 35.44], [-5.7, -10.34, 32.49], [-4.92, -7.65, 32.58], [-5.44, -7.34, 29.64], [-6.42, -9.77, 29.18], [-6.08, -1.28, 50.38], [-8.54, -9.47, 50.31], [-8.55, -9.47, 47.52], [-6.08, -1.28, 47.58], [-6.08, -1.28, 44.41], [-8.55, -9.47, 44.41], [-8.55, -9.47, 41.42], [-6.08, -1.28, 41.42], [-6.08, -1.28, 38.43], [-8.55, -9.47, 38.43], [-8.55, -9.47, 35.44], [-6.08, -1.28, 35.44], [-6.06, -1.3, 32.5], [-8.49, -9.48, 32.57], [-8.97, -9.44, 29.81], [-5.69, -1.48, 29.74], [-9.76, -3.1, 50.38], [-8.93, -0.37, 50.31], [-8.94, -0.37, 47.52], [-9.76, -3.1, 47.58], [-9.77, -3.1, 44.41], [-8.94, -0.37, 44.41], [-8.94, -0.37, 41.42], [-9.77, -3.1, 41.42], [-9.77, -3.1, 38.43], [-8.94, -0.37, 38.43], [-8.94, -0.37, 35.44], [-9.77, -3.1, 35.44], [-9.7, -3.09, 32.44], [-8.9, -0.38, 32.38], [-8.29, -0.55, 29.07], [-9.34, -3.03, 29.33], [-4.04, -4.92, 50.38], [-3.22, -2.19, 50.31], [-3.22, -2.19, 47.52], [-4.04, -4.92, 47.58], [-4.05, -4.92, 44.41], [-3.23, -2.19, 44.41], [-3.23, -2.19, 41.42], [-4.05, -4.92, 41.42], [-4.05, -4.92, 38.43], [-3.23, -2.19, 38.43], [-3.23, -2.19, 35.44], [-4.05, -4.92, 35.44], [-3.94, -4.85, 32.45], [-3.14, -2.21, 32.62], [-2.58, -1.74, 29.62], [-3.7, -4.18, 29.24]], "largest_force_eV_per_A": 0.07}, "notes_on_the_results": {"warnings": ["Spin–orbit coupling may close or invert PbS's gap, so its edges may be out by a few tenths of an eV.", "The comparison with measurements had no search of the whole zone, and took every spin–orbit shift from r²SCAN, so it doesn't test how the edges of PbS are found here."], "why_null": "Values of lattice_lengths_A and fit that aren't known to be sound are left out."}, "run_times": ["structure search with the learned potential PET-MAD and D3 (272 atoms): 933 s on 16 vCPUs (AMD EPYC).", "r²SCAN+rVV10 potentials and edges of a bulk crystal in our DFT code (11 atoms): 4 s on 16 vCPUs (AMD EPYC).", "HSE06 band edges of a bulk crystal in our DFT code (11 atoms): 17 s on 16 vCPUs (AMD EPYC).", "r²SCAN+rVV10 potentials and edges of a bulk crystal in our DFT code (2 atoms): 5 s on 16 vCPUs (AMD EPYC).", "HSE06 band edges of a bulk crystal in our DFT code (2 atoms): 8 s on 16 vCPUs (AMD EPYC).", "r²SCAN+rVV10 relaxation of a slab in our DFT code, 4 runs (176 to 272 atoms): 1,054 to 9,056 s each on 16 vCPUs (Intel Xeon).", "r²SCAN+rVV10 single point of a slab in our DFT code (272 atoms): 1,020 s on 60 vCPUs (Intel Xeon).", "r²SCAN+rVV10 single point of a slab in our DFT code (176 atoms): 536 s on 16 vCPUs (Intel Xeon).", "r²SCAN+rVV10 relaxation of a slab in our DFT code (96 atoms): 56 s on 16 vCPUs (Intel Xeon).", "r²SCAN+rVV10 single point of a slab in our DFT code (96 atoms): 81 s on 16 vCPUs (Intel Xeon).", "HSE06 band edges of Lu₂Si₂O₇, at listed points and over the zone, in our DFT code (11 atoms): 11 s on 16 vCPUs (Intel Xeon).", "HSE06 band edges of PbS, at listed points and over the zone, in our DFT code (2 atoms): 9 s on 16 vCPUs (AMD EPYC).", "HSE06 band edges of PbS over the zone, without and with spin–orbit coupling, each started from r²SCAN, in our DFT code (2 atoms): 54 s on 16 vCPUs (Intel Xeon)."]}